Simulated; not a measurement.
{"formula": "Ba2YPaO6", "space_group": "C2/m", "property": "elastic stiffness", "method": {"name": "r²SCAN, from the stresses under strains of about 1% with the atoms relaxed, at 0 K", "program": "dft", "known_error": "In our tests of r²SCAN on semiconductors and insulators without moments, the bulk modulus was typically 6% from the measured one (167 crystals), and the shear modulus 4%, mostly too high (57), but no tested crystal had Pa."}, "notes": ["The constants are the independent ones, in Voigt's notation, with x along a and y in the plane of a and b.", "The first three moduli are a polycrystal's, as Hill's means of Reuss's and Voigt's bounds, and they give the sound speeds and the Debye temperature. The hydrostatic bulk modulus is a single crystal's, in the limit of zero pressure. The minimum conductivity is Cahill's estimate of what vibrations alone would carry in the same solid fully disordered, at high temperature, and isn't the crystal's.", "An elastically stable crystal can still have unstable vibrations.", "The values leave out spin–orbit coupling.", "The remaining notes are on the crystal's structure and ground state.", "Few compounds of Pa have been made, so a missing competing phase is likelier than usual.", "Where empty 5f levels set the gap, that in r²SCAN can be far narrower than a hybrid functional's, and we haven't tested it against measurement.", "With spin–orbit coupling a gap in r²SCAN is usually too narrow, so it needn't be nearer the real one than the gap without."], "structure": {"cell": {"a": 10.702, "b": 6.177, "c": 6.225, "beta": 125.59}, "sites": [["Ba", "4i", 0.2502, 0, 0.7423], ["Y", "2a", 0, 0, 0], ["Pa", "2d", 0, 0.5, 0.5], ["O", "4i", 0.2553, 0, 0.1783], ["O", "8j", 0.0424, 0.2544, 0.2972]], "relaxed_in": "r²SCAN", "starting_structure": "a guess, made by putting other elements into another crystal's structure, and relaxing or resizing it with learned potentials"}, "values": {"bulk_modulus_GPa": 125, "shear_modulus_GPa": 54.7, "young_modulus_GPa": 143, "poisson_ratio": 0.31, "elastically_stable": true, "elastic_constants_GPa": {"C11": 210, "C12": 74.4, "C13": 93.7, "C22": 200, "C23": 84.1, "C33": 215, "C44": 46.1, "C55": 63.2, "C66": 44.1, "C15": -2.8, "C25": -9.9, "C35": -11.7, "C46": 0.2}, "density_g_per_cm3": 6.85, "hydrostatic_bulk_modulus_GPa": 124, "bulk_modulus_bounds_GPa": [124, 125], "shear_modulus_bounds_GPa": [53.8, 55.5], "universal_anisotropy_index": 0.17, "bulk_over_shear_modulus": 2.28, "young_moduli_along_x_y_z_GPa": [160, 158, 157], "linear_compressibilities_along_x_y_z_per_TPa": [2.64, 3.08, 2.35], "longitudinal_sound_speed_km_per_s": 5.37, "transverse_sound_speed_km_per_s": 2.82, "mean_sound_speed_km_per_s": 3.16, "debye_temperature_K": 368, "minimum_lattice_thermal_conductivity_W_per_m_K": 0.94}, "ground_state": {"method": "r²SCAN", "program": "dft", "energy_above_hull_meV_per_atom": 0, "magnetic_order": "none"}, "run_times": {"this_property": ["r²SCAN relaxation in a fixed cell for the elastic constants, 9 runs (10 atoms, 5×5×5 k-mesh): from 10 s (4 steps) to 35 s (5 steps) on 16 vCPUs (Intel Xeon), summing to 2.4 min."]}}